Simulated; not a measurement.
{"property": "energy of slip along a plane", "host": "In", "host_structure": "body-centred tetragonal", "slip": "slip by [1 0 0] on (0 1 1)", "series": ["The slip by [1 0 0] on (0 1 1) in body-centred tetragonal crystals", "Slip in body-centred tetragonal In"], "definition": "It's the generalised stacking-fault energy: the excess over the perfect crystal, for each unit of area, as the crystal above a plane slips on that below. Its highest value is the unstable fault energy, and isn't a dislocation's Peierls barrier. On the straight path the atoms and the cell relax only along the normal. Its second half mirrors its first. On the free path they also relax sideways, at right angles to the vector. No atom relaxes along the vector, and the plane keeps its smallest cell, so a lower route may exist. This slip was chosen for its wide gap and short vector, and needn't be one that the crystal uses.", "method": "r²SCAN, with plane waves and PAW, in a leaning periodic cell of 8 atoms with no vacuum, and one slip plane in its 22 Å. The learned potential PET-MAD mapped 121 shifts, up to 1.1 Å to either side of the straight path. Its lowest route gave the free path's starts. The plane waves faded out smoothly about a cutoff of 360 eV, with Gaussian smearing of 0.2 eV, and energies are taken to zero width. It was relaxed on 27×25×4 (generalised) k-points, and its energy is on 37×36×6 (generalised). The DFT code's search for lower electronic states ran on each final structure, and included magnetic ones. PBEsol, RPBE and LDA repeated the highest points as single points on r²SCAN's structures, at 300, 300 and 300 eV. The structures were scaled by 0.991 for PBEsol, 1.031 for RPBE and 0.978 for LDA, which brings the pure host to that functional's own volume. There is no spin–orbit coupling, and no vibration or temperature. Neighbours are listed out to 3.95 Å, or to 1.22 times the nearest one's distance if that is more.", "known_errors": "The energy of slip hasn't been checked against measurements. Cells half as long again moved six curves' tops by 0.3% on average. A search on a wider grid, with about four times the points, found no lower unbroken path for any of 20 curves drawn at random.", "geometry_r2SCAN": {"vector_in_the_printed_cells_ang": [-3.235, 0.0, 0.0], "its_length_ang": 3.235, "gap_between_the_atomic_planes_ang": 2.72}, "straight_path": {"highest_energy_mJ_per_m2": {"r2SCAN": 68.8, "PBEsol": 74.8, "RPBE": 56.3, "LDA": 74.2}, "agreement": "The methods agree on the sign. They span 18.5, or 27% of their mean size.", "its_share_of_the_vector": 0.5, "steepest_slope_r2SCAN_GPa": 0.67, "curve_r2SCAN": {"share_of_the_vector": [0.083, 0.167, 0.25, 0.333, 0.417, 0.5], "energy_mJ_per_m2": [5.0, 19.4, 37.2, 53.5, 64.8, 68.8], "restoring_stress_GPa": [0.38, 0.62, 0.63, 0.51, 0.28, 0.0], "expansion_along_the_normal_ang": [0.0, 0.02, 0.06, 0.09, 0.12, 0.13], "shortest_distance_across_the_plane_ang": ["In–In 3.25", "In–In 3.20", "In–In 3.16", "In–In 3.13", "In–In 3.12", "In–In 3.11"]}, "at_the_highest_point_r2SCAN": {"on_the_coarser_mesh_mJ_per_m2": 72.1, "nearest_inequivalent_atoms": [{"element": "In", "height_ang": -4.15, "neighbours_ang": "1 In at 3.230, 3 In at 3.236, 2 In at 3.393, 6 In at 3.399", "bader_charge_e": 0.0}, {"element": "In", "height_ang": -1.43, "neighbours_ang": "1 In at 3.115, 3 In at 3.236, 6 In at 3.399, 2 In at 3.722", "bader_charge_e": 0.01}], "cell_ang": [[3.235, 0.0, 0.0], [1.617, 2.988, 0.0], [0.0, 0.932, 21.885]], "atoms_ang": ["In 1.617 1.237 1.297", "In 3.235 2.474 4.010", "In 3.235 0.723 6.725", "In 1.617 1.960 9.450", "In 1.617 3.197 12.309", "In 1.617 1.446 15.034", "In 3.235 2.683 17.749", "In 3.235 0.932 20.462"]}}, "free_path": "It leapt 2.2 Å sideways between two points, past a ridge that wasn't calculated, so it gives no barrier.", "perfect_crystal_r2SCAN": {"space_group": "I4/mmm (139)", "unstrained_cell_to_which_the_indices_refer": {"a_ang": 3.235, "b_ang": 3.235, "c_ang": 5.025, "alpha": 90.0, "beta": 90.0, "gamma": 90.0}, "bulk_modulus_at_fixed_shape_and_sites_GPa": 42, "atoms": [{"element": "In", "neighbours_ang": "4 In at 3.235, 8 In at 3.398", "bader_charge_e": 0.0}]}, "run_times": ["r²SCAN relaxation of the perfect crystal, in the DFT code (1 atoms): 24 s on 8 vCPUs (AMD EPYC).", "a search of paths of slip on the learned potential PET-MAD (5 atoms): 19 s on 16 vCPUs (Intel Xeon).", "r²SCAN single points of the perfect crystal, in the DFT code, in which at least one calculation stopped for want of memory (8 atoms): 548 s on 8 vCPUs (AMD EPYC 9755).", "r²SCAN relaxations and single points along a slip, in the DFT code, in which at least one calculation stopped for want of memory, 2 runs (8 atoms): 4,226 to 12,333 s each on 16 vCPUs (AMD EPYC 9755).", "r²SCAN relaxations and single points along a slip, in the DFT code (8 atoms): 604 s on 16 vCPUs (Intel Xeon 6975P-C).", "PBEsol search for the perfect crystal's volume, in the DFT code (1 atoms): 19 s on 8 vCPUs (Intel Xeon).", "PBEsol single points on r²SCAN's structures, in the DFT code (8 atoms): 31 s on one H100.", "RPBE search for the perfect crystal's volume, in the DFT code (1 atoms): 28 s on 8 vCPUs (Intel Xeon).", "RPBE single points on r²SCAN's structures, in the DFT code (8 atoms): 37 s on one H100.", "LDA search for the perfect crystal's volume, in the DFT code (1 atoms): 16 s on 8 vCPUs (Intel Xeon).", "LDA single points on r²SCAN's structures, in the DFT code (8 atoms): 29 s on one H100."]}